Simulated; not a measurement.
{"series": "added H, on a rearranged form of bare C54-TiSi₂(001)", "what_changes": "the coverage", "about": "These values are gathered from the members' own records, and the series may have further members that aren't given here. A pair of members is compared in the methods that have both. The methods disagree on it if two put it in opposite orders, each by more than any stated margin, and it's otherwise too close to tell if one is within that margin. Signs are counted likewise. A percentage is null where the mean size is within the margin. Agreement between methods doesn't show that they're right.", "quantities": [{"quantity": "the mean energy of 1/2 H₂(g) → H(surface), in eV", "methods_and_checks": ["r²SCAN+rVV10, on the lowest structures that a search on learned potentials and DFT's relaxations found. A mean or a change counts from the starting surface. RPBE and rev-vdW-DF2 are single points on the r²SCAN+rVV10 structures and lattice, and of those only rev-vdW-DF2 has dispersion. The cell keeps the untreated lattice, so a modified layer can be strained. Energies have no zero-point, thermal or spin–orbit terms, and none is a barrier. These values haven't been checked against measurements. The starting surface is a rearranged form, which a search with nothing added found below the surface as it was first made."], "members": [{"member": "0.6 per nm², or 1/8 for each (1×1) cell of the unreconstructed face", "note": "The added atoms lie on the surface, and break none of its back bonds.", "r²SCAN+rVV10": -0.37, "RPBE": -0.13, "rev-vdW-DF2": -0.27}, {"member": "3.8 per nm², or 3/4 for each (1×1) cell of the unreconstructed face", "note": "The added atoms lie on the surface, and break none of its back bonds.", "r²SCAN+rVV10": -0.22, "RPBE": -0.01, "rev-vdW-DF2": -0.14}, {"member": "5.1 per nm², or 1 for each (1×1) cell of the unreconstructed face", "note": "The added atoms lie on the surface, and break none of its back bonds. New bonds among the surface's own atoms: 1 Si–Ti.", "r²SCAN+rVV10": -0.21, "RPBE": -0.03, "rev-vdW-DF2": -0.17}, {"member": "7.7 per nm², or 3/2 for each (1×1) cell of the unreconstructed face", "note": "Back bonds broken in the cell: 10. Added atoms that lie beneath a neighbour: 0. Atoms other than H, N, O, S and halogens that lie over 1.2 Å from the starting places that they best match: 2 Si (up to 3.9 Å) and 2 Ti (up to 3.9 Å). New bonds among the surface's own atoms: 10 Si–Ti and 4 Si–Si. These changes count from the rearranged start. Of the back bonds of the surface as it was first made it breaks fewer (none), so some may only undo that rearrangement.", "r²SCAN+rVV10": -0.19, "RPBE": -0.03, "rev-vdW-DF2": -0.18}, {"member": "11.5 per nm², or 9/4 for each (1×1) cell of the unreconstructed face", "note": "Back bonds broken in the cell: 16. Added atoms that lie beneath a neighbour: 0. Atoms other than H, N, O, S and halogens that lie over 1.2 Å from the starting places that they best match: 6 Si (up to 2.2 Å) and 2 Ti (up to 4.1 Å). With so many moved, another matching of the atoms could give far fewer broken and new bonds. New bonds among the surface's own atoms: 12 Si–Ti and 6 Si–Si. These changes count from a shifted, turned or mirrored copy of the starting surface, which is nearer to this structure. These changes count from the rearranged start. Of the back bonds of the surface as it was first made it breaks fewer (10), so some may only undo that rearrangement.", "r²SCAN+rVV10": -0.19, "RPBE": -0.01, "rev-vdW-DF2": -0.16}, {"member": "15.3 per nm², or 3 for each (1×1) cell of the unreconstructed face", "note": "Back bonds broken in the cell: 17. Added atoms that lie beneath a neighbour: 0. Atoms other than H, N, O, S and halogens that lie over 1.2 Å from the starting places that they best match: 6 Si (up to 2.5 Å) and 2 Ti (up to 3.8 Å). With so many moved, another matching of the atoms could give far fewer broken and new bonds. New bonds among the surface's own atoms: 10 Si–Ti and 7 Si–Si. These changes count from the rearranged start. Of the back bonds of the surface as it was first made it breaks fewer (12), so some may only undo that rearrangement.", "r²SCAN+rVV10": -0.19, "RPBE": 0.01, "rev-vdW-DF2": -0.15}, {"member": "23.0 per nm², or 9/2 for each (1×1) cell of the unreconstructed face", "note": "Back bonds broken in the cell: 24. Added atoms that lie beneath a neighbour: 0. Atoms other than H, N, O, S and halogens that lie over 1.2 Å from the starting places that they best match: 6 Si (up to 4.5 Å; 2 lifted by over 1.5 Å, and at most 2.1) and 2 Ti (up to 3.7 Å). With so many moved, another matching of the atoms could give far fewer broken and new bonds. New bonds among the surface's own atoms: 10 Si–Ti and 8 Si–Si. These changes count from the rearranged start. Of the back bonds of the surface as it was first made it breaks fewer (20), so some may only undo that rearrangement.", "r²SCAN+rVV10": -0.14, "RPBE": 0.02, "rev-vdW-DF2": -0.11}], "agreement": {"margin": 0.03, "all methods": {"on_each_member's_sign": {"agree": 1, "disagree": 0, "too_close_to_tell": 6}, "on_each_pair's_order": {"agree": 8, "disagree": 0, "too_close_to_tell": 13}}, "RPBE against r²SCAN+rVV10": {"on_each_member's_sign": {"agree": 1, "disagree": 0, "too_close_to_tell": 6}, "on_each_pair's_order": {"agree": 8, "disagree": 0, "too_close_to_tell": 13}, "mean_difference": 0.19, "mean_absolute_difference_as_percent_of_the_mean_size": 88.1, "mean_absolute_difference_in_changes_between_members_as_percent_of_their_mean_size": 46.8}, "rev-vdW-DF2 against r²SCAN+rVV10": {"on_each_member's_sign": {"agree": 7, "disagree": 0}, "on_each_pair's_order": {"agree": 10, "disagree": 0, "too_close_to_tell": 11}, "mean_difference": 0.0471, "mean_absolute_difference_as_percent_of_the_mean_size": 21.9, "mean_absolute_difference_in_changes_between_members_as_percent_of_their_mean_size": 49.4}}}, {"quantity": "the change of the work function, in eV", "methods_and_checks": [{"for": ["0.6 per nm², or 1/8 for each (1×1) cell of the unreconstructed face", "3.8 per nm², or 3/4 for each (1×1) cell of the unreconstructed face", "5.1 per nm², or 1 for each (1×1) cell of the unreconstructed face"], "about": "r²SCAN+rVV10, on the lowest structures that a search on learned potentials and DFT's relaxations found. A mean or a change counts from the starting surface. RPBE and rev-vdW-DF2 are single points on the r²SCAN+rVV10 structures and lattice, and of those only rev-vdW-DF2 has dispersion. The cell keeps the untreated lattice, so a modified layer can be strained. Energies have no zero-point, thermal or spin–orbit terms, and none is a barrier. These values haven't been checked against measurements. The starting surface is a rearranged form, which a search with nothing added found below the surface as it was first made."}, {"for": ["7.7 per nm², or 3/2 for each (1×1) cell of the unreconstructed face", "11.5 per nm², or 9/4 for each (1×1) cell of the unreconstructed face", "15.3 per nm², or 3 for each (1×1) cell of the unreconstructed face", "23.0 per nm², or 9/2 for each (1×1) cell of the unreconstructed face"], "about": "r²SCAN+rVV10, on the lowest structures that a search on learned potentials and DFT's relaxations found. A mean or a change counts from the starting surface. RPBE and rev-vdW-DF2 are single points on the r²SCAN+rVV10 structures and lattice, and of those only rev-vdW-DF2 has dispersion. The cell keeps the untreated lattice, so a modified layer can be strained. Energies have no zero-point, thermal or spin–orbit terms, and none is a barrier. These values haven't been checked against measurements. The starting surface is a rearranged form, which a search with nothing added found below the surface as it was first made. A rebuilt layer's shift of levels depends on the structure that its search ended in, which all the methods share. In 76 such layers a second search moved it by a mean 22% (0.24 eV) in r²SCAN+rVV10, and by up to 2 eV, with a change of sign. It moved 78 plain overlayers' shifts by a mean 4%, and seven of those by 0.05 to 0.5 eV."}], "members": [{"member": "0.6 per nm², or 1/8 for each (1×1) cell of the unreconstructed face", "r²SCAN+rVV10": -0.06, "RPBE": -0.06, "rev-vdW-DF2": -0.06}, {"member": "3.8 per nm², or 3/4 for each (1×1) cell of the unreconstructed face", "r²SCAN+rVV10": -0.23, "RPBE": -0.19, "rev-vdW-DF2": -0.18}, {"member": "5.1 per nm², or 1 for each (1×1) cell of the unreconstructed face", "r²SCAN+rVV10": 0.08, "RPBE": 0.1, "rev-vdW-DF2": 0.1}, {"member": "7.7 per nm², or 3/2 for each (1×1) cell of the unreconstructed face", "r²SCAN+rVV10": -0.37, "RPBE": -0.32, "rev-vdW-DF2": -0.26}, {"member": "11.5 per nm², or 9/4 for each (1×1) cell of the unreconstructed face", "r²SCAN+rVV10": -0.21, "RPBE": -0.15, "rev-vdW-DF2": -0.13}, {"member": "15.3 per nm², or 3 for each (1×1) cell of the unreconstructed face", "r²SCAN+rVV10": -0.3, "RPBE": -0.24, "rev-vdW-DF2": -0.21}, {"member": "23.0 per nm², or 9/2 for each (1×1) cell of the unreconstructed face", "r²SCAN+rVV10": -0.38, "RPBE": -0.3, "rev-vdW-DF2": -0.31}], "agreement": {"margin": 0.03, "all methods": {"on_each_member's_sign": {"agree": 7, "disagree": 0}, "on_each_pair's_order": {"agree": 18, "disagree": 0, "too_close_to_tell": 3}}, "RPBE against r²SCAN+rVV10": {"on_each_member's_sign": {"agree": 7, "disagree": 0}, "on_each_pair's_order": {"agree": 19, "disagree": 0, "too_close_to_tell": 2}, "mean_difference": 0.0443, "mean_absolute_difference_as_percent_of_the_mean_size": 19.0, "mean_absolute_difference_in_changes_between_members_as_percent_of_their_mean_size": 16.3}, "rev-vdW-DF2 against r²SCAN+rVV10": {"on_each_member's_sign": {"agree": 7, "disagree": 0}, "on_each_pair's_order": {"agree": 18, "disagree": 0, "too_close_to_tell": 3}, "mean_difference": 0.06, "mean_absolute_difference_as_percent_of_the_mean_size": 25.8, "mean_absolute_difference_in_changes_between_members_as_percent_of_their_mean_size": 23.9}}}, {"quantity": "the energy to take off Ti(g), in eV", "methods_and_checks": ["r²SCAN+rVV10. Each value is one local removal from the lowest structure that a search found, with ligands from within 5 Å. What stays behind was only relaxed, so a value is an upper bound, and can jump by several eV between members with the atom that was within reach and how well its hole heals. All the methods share those structures, so their agreement doesn't make such a jump a trend in etching. None has been checked against a measurement. RPBE and rev-vdW-DF2 are single points on the r²SCAN+rVV10 structures and lattice, and of those only rev-vdW-DF2 has dispersion. The cell keeps the untreated lattice, so a modified layer can be strained. Energies have no zero-point, thermal or spin–orbit terms, and none is a barrier."], "members": [{"member": "0.6 per nm², or 1/8 for each (1×1) cell of the unreconstructed face", "note": "Bonds cut: 6 Si–Ti and 1 Ti–H.", "r²SCAN+rVV10": 6.91, "RPBE": 6.61, "rev-vdW-DF2": 7.24}, {"member": "3.8 per nm², or 3/4 for each (1×1) cell of the unreconstructed face", "note": "Bonds cut: 1 Ti–Ti, 6 Si–Ti and 2 Ti–H.", "r²SCAN+rVV10": 6.36, "RPBE": 6.1, "rev-vdW-DF2": 6.76}, {"member": "5.1 per nm², or 1 for each (1×1) cell of the unreconstructed face", "note": "Bonds cut: 1 Ti–Ti, 5 Si–Ti and 1 Ti–H.", "r²SCAN+rVV10": 6.5, "RPBE": 6.23, "rev-vdW-DF2": 6.89}, {"member": "7.7 per nm², or 3/2 for each (1×1) cell of the unreconstructed face", "note": "Bonds cut: 6 Si–Ti and 2 Ti–H.", "r²SCAN+rVV10": 7.21, "RPBE": 7.12, "rev-vdW-DF2": 7.69}, {"member": "11.5 per nm², or 9/4 for each (1×1) cell of the unreconstructed face", "note": "Bonds cut: 7 Si–Ti and 2 Ti–H.", "r²SCAN+rVV10": 6.68, "RPBE": 6.58, "rev-vdW-DF2": 7.14}, {"member": "15.3 per nm², or 3 for each (1×1) cell of the unreconstructed face", "note": "Bonds cut: 7 Si–Ti and 3 Ti–H.", "r²SCAN+rVV10": 6.86, "RPBE": 6.54, "rev-vdW-DF2": 7.32}, {"member": "23.0 per nm², or 9/2 for each (1×1) cell of the unreconstructed face", "note": "Bonds cut: 7 Si–Ti and 3 Ti–H.", "r²SCAN+rVV10": 6.86, "RPBE": 6.49, "rev-vdW-DF2": 7.22}], "agreement": {"margin": 0.03, "all methods": {"on_each_member's_sign": {"agree": 7, "disagree": 0}, "on_each_pair's_order": {"agree": 15, "disagree": 3, "too_close_to_tell": 3}}, "RPBE against r²SCAN+rVV10": {"on_each_member's_sign": {"agree": 7, "disagree": 0}, "on_each_pair's_order": {"agree": 17, "disagree": 2, "too_close_to_tell": 2}, "mean_difference": -0.244, "mean_absolute_difference_as_percent_of_the_mean_size": 3.6, "mean_absolute_difference_in_changes_between_members_as_percent_of_their_mean_size": 37.2}, "rev-vdW-DF2 against r²SCAN+rVV10": {"on_each_member's_sign": {"agree": 7, "disagree": 0}, "on_each_pair's_order": {"agree": 18, "disagree": 1, "too_close_to_tell": 2}, "mean_difference": 0.411, "mean_absolute_difference_as_percent_of_the_mean_size": 6.1, "mean_absolute_difference_in_changes_between_members_as_percent_of_their_mean_size": 20.3}}}, {"quantity": "the energy to take off SiH₄(g), in eV", "methods_and_checks": ["r²SCAN+rVV10. Each value is one local removal from the lowest structure that a search found, with ligands from within 5 Å. What stays behind was only relaxed, so a value is an upper bound, and can jump by several eV between members with the atom that was within reach and how well its hole heals. All the methods share those structures, so their agreement doesn't make such a jump a trend in etching. None has been checked against a measurement. RPBE and rev-vdW-DF2 are single points on the r²SCAN+rVV10 structures and lattice, and of those only rev-vdW-DF2 has dispersion. The cell keeps the untreated lattice, so a modified layer can be strained. Energies have no zero-point, thermal or spin–orbit terms, and none is a barrier."], "members": [{"member": "3.8 per nm², or 3/4 for each (1×1) cell of the unreconstructed face", "note": "Bonds cut: 2 Si–Ti, 2 Si–Si, 5 Ti–H and 1 Si–H. It had 1 of its 4 ligands, and took 3 from other atoms.", "r²SCAN+rVV10": 1.26, "RPBE": 0.2, "rev-vdW-DF2": 1.0}, {"member": "5.1 per nm², or 1 for each (1×1) cell of the unreconstructed face", "note": "Bonds cut: 2 Si–Ti, 2 Si–Si, 3 Si–H and 3 Ti–H. It had 1 of its 4 ligands, and took 3 from other atoms.", "r²SCAN+rVV10": 1.6, "RPBE": 0.64, "rev-vdW-DF2": 1.55}, {"member": "7.7 per nm², or 3/2 for each (1×1) cell of the unreconstructed face", "note": "Bonds cut: 4 Si–Ti, 1 Si–Si, 4 Ti–H and 2 Si–H. It had 2 of its 4 ligands, and took 2 from other atoms.", "r²SCAN+rVV10": 1.88, "RPBE": 0.88, "rev-vdW-DF2": 1.76}, {"member": "11.5 per nm², or 9/4 for each (1×1) cell of the unreconstructed face", "note": "Bonds cut: 2 Si–Ti, 2 Si–Si, 3 Ti–H and 3 Si–H. It had 1 of its 4 ligands, and took 3 from other atoms.", "r²SCAN+rVV10": 1.62, "RPBE": 0.65, "rev-vdW-DF2": 1.44}, {"member": "15.3 per nm², or 3 for each (1×1) cell of the unreconstructed face", "note": "Bonds cut: 3 Si–Ti, 2 Si–Si, 4 Ti–H and 2 Si–H. It had 2 of its 4 ligands, and took 2 from other atoms.", "r²SCAN+rVV10": 1.65, "RPBE": 0.44, "rev-vdW-DF2": 1.37}, {"member": "23.0 per nm², or 9/2 for each (1×1) cell of the unreconstructed face", "note": "Bonds cut: 1 Si–Si, 1 Si–Ti, 2 Ti–H and 1 Si–H. It had 3 of its 4 ligands, and took 1 from other atoms.", "r²SCAN+rVV10": 0.95, "RPBE": 0.08, "rev-vdW-DF2": 0.84}], "agreement": {"margin": 0.03, "all methods": {"on_each_member's_sign": {"agree": 6, "disagree": 0}, "on_each_pair's_order": {"agree": 12, "disagree": 1, "too_close_to_tell": 2}}, "RPBE against r²SCAN+rVV10": {"on_each_member's_sign": {"agree": 6, "disagree": 0}, "on_each_pair's_order": {"agree": 12, "disagree": 1, "too_close_to_tell": 2}, "mean_difference": -1.01, "mean_absolute_difference_as_percent_of_the_mean_size": 67.7, "mean_absolute_difference_in_changes_between_members_as_percent_of_their_mean_size": 34.8}, "rev-vdW-DF2 against r²SCAN+rVV10": {"on_each_member's_sign": {"agree": 6, "disagree": 0}, "on_each_pair's_order": {"agree": 12, "disagree": 1, "too_close_to_tell": 2}, "mean_difference": -0.167, "mean_absolute_difference_as_percent_of_the_mean_size": 11.2, "mean_absolute_difference_in_changes_between_members_as_percent_of_their_mean_size": 28.4}}}]}